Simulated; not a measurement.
{"series": "Single impacts of Kr on bare monoclinic HfO₂(-111), along the normal, aimed at point 1 of an evenly scattered sequence", "what_changes": "the impact's energy", "about": "These values are gathered from the members' own records, and the series may have further members that aren't given here. A pair of members is compared in the methods that have both. The methods disagree on it if two put it in opposite orders, each by more than any stated margin, and it's otherwise too close to tell if one is within that margin. Signs are counted likewise. A percentage is null where the mean size is within the margin. Agreement between methods doesn't show that they're right.", "quantities": [{"quantity": "the share of its energy that the projectile takes away, in %", "methods_and_checks": ["Each value is from one trajectory of a neutral atom into a slab at rest, by Born–Oppenheimer dynamics in VASP in the functional that is named. It hasn't been checked against measurements. The periodic cells are small, which can change what leaves and the damage. Such cells were tested against much larger ones with Ar, on a learned potential. Where either cell lost an atom off its top, both lost as many in about 70%. The counts of broken bonds differed by 28% of their mean. Bonds are judged by distance."], "members": [{"member": "25 eV", "note": "In r²SCAN: The Kr is reflected, and keeps 3.46 eV (13.8% of its energy). Nothing else leaves within 340 fs. No bond is left broken or new.", "r²SCAN": 13.8}, {"member": "50 eV", "note": "In r²SCAN: The Kr is reflected, and keeps 2.10 eV (4.2% of its energy). Nothing else leaves within 561 fs. Once relaxed, atoms of the slab that have moved by over 1 Å: 1 Hf and 4 O (the deepest began 5.6 Å beneath the host's top), of which 2 took a like atom's place. The furthest move is 3.89 Å. Bonds between its remaining atoms that are broken: 9 Hf–O. New ones: 10 Hf–O (1.96 to 2.43 Å).", "r²SCAN": 4.2}]}, {"quantity": "the projectile's greatest depth beneath the host's highest atom, in Å", "methods_and_checks": ["Each value is from one trajectory of a neutral atom into a slab at rest, by Born–Oppenheimer dynamics in VASP in the functional that is named. It hasn't been checked against measurements."], "members": [{"member": "25 eV", "r²SCAN": 0.69}, {"member": "50 eV", "r²SCAN": 2.62}]}, {"quantity": "the greatest kinetic energy of any of the slab's atoms, in eV", "methods_and_checks": ["Each value is from one trajectory of a neutral atom into a slab at rest, by Born–Oppenheimer dynamics in VASP in the functional that is named. It hasn't been checked against measurements."], "members": [{"member": "25 eV", "r²SCAN": 4.75}, {"member": "50 eV", "r²SCAN": 10.26}]}, {"quantity": "the potential energy at the step with the greatest force on the projectile, in eV", "methods_and_checks": ["Single points in VASP on structures from one r²SCAN trajectory for each member, counted from the slab at rest and the projectile far away. All the methods share those structures, and what an impact leaves is partly chance, so their agreement doesn't make a jump between members a trend. No such energy has been checked against a measurement."], "members": [{"member": "25 eV", "r²SCAN": 12.32, "r²SCAN+rVV10": 12.03, "PBEsol": 11.43, "RPBE": 13.2}, {"member": "50 eV", "r²SCAN": 19.48, "r²SCAN+rVV10": 19.19, "PBEsol": 18.29, "RPBE": 20.38}], "agreement": {"margin": 0.2, "all methods": {"on_each_member's_sign": {"agree": 2, "disagree": 0}, "on_each_pair's_order": {"agree": 1, "disagree": 0}}, "r²SCAN+rVV10 against r²SCAN": {"on_each_member's_sign": {"agree": 2, "disagree": 0}, "on_each_pair's_order": {"agree": 1, "disagree": 0}, "mean_difference": -0.29, "mean_absolute_difference_as_percent_of_the_mean_size": 1.8, "mean_absolute_difference_in_changes_between_members_as_percent_of_their_mean_size": 0.0}, "PBEsol against r²SCAN": {"on_each_member's_sign": {"agree": 2, "disagree": 0}, "on_each_pair's_order": {"agree": 1, "disagree": 0}, "mean_difference": -1.04, "mean_absolute_difference_as_percent_of_the_mean_size": 6.5, "mean_absolute_difference_in_changes_between_members_as_percent_of_their_mean_size": 4.2}, "RPBE against r²SCAN": {"on_each_member's_sign": {"agree": 2, "disagree": 0}, "on_each_pair's_order": {"agree": 1, "disagree": 0}, "mean_difference": 0.89, "mean_absolute_difference_as_percent_of_the_mean_size": 5.6, "mean_absolute_difference_in_changes_between_members_as_percent_of_their_mean_size": 0.3}}}]}